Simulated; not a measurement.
{"reaction": "TaBr5 + H → TaBr4 + HBr", "what": "Abstraction in the gas: H takes Br from Ta.", "about": "One reaction of two uncharged molecules in the gas. The first is a precursor for atomic layer or chemical vapour deposition, a fragment of one or the product of its earlier exchanges, and the other a co-reactant, etchant, by-product or radical that it may meet. Such reactions run where doses overlap, and are only analogues of those on a surface. The reaction was listed by rule, so the same pair may react faster in another way, and its molecules may never have been made. Each is taken as a monomer, though some, such as BH3 and many of Al's, dimerise. Formulas show which atoms are joined, and no multiple bonds.", "method": {"program": "PySCF 2.15.1, in Gaussian basis sets with density fitting. Elements beyond Kr have scalar-relativistic core potentials, and lighter ones no relativity.", "search": "The learned potential OrbMol-v2 searched each molecule's shapes, conformers and spins. It sought the path from random guesses with the bonds half made, and by drawing the free molecules together, and followed each saddle down on both sides. Isomers of one complex are taken to interconvert freely.", "structures": "The lowest few forms of each molecule and the lowest path's saddles were relaxed in ωB97X-D3(BJ), in def2-TZVP with def2-SVP on C and H. So were that path's intermediates, and the reactants' complex and the deepest one where the potential binds them by over 34 kJ/mol, in one whole spin. That functional also gave the harmonic vibrations (by finite differences), the dipoles, the Mayer bond orders and the Hirshfeld charges, whose free atoms are spherical, spin-restricted Hartree–Fock ones.", "energies": "Single points on those structures in def2-TZVPD, with no counterpoise correction. ωB97M-V is the main method, and each molecule has the spin that is lowest in it. Open shells are unrestricted, and so is a singlet saddle, pair's complex or molecule with a partly filled d shell, where ωB97X-D3(BJ) finds that lower. Those states were tested for stability only in that functional, from which the others start. The d⁰ molecules of Cr, Ru and Os were tested too, unless a doubt says otherwise, but are taken as open shells only where all four functionals prefer that by 8 kJ/mol or more, since exact exchange favours it. Other singlet molecules are restricted and untested. r²SCAN has no exact exchange, and usually puts barriers too low. Spin–orbit coupling is left out, but for the levels of free O, OH and halogen atoms, which are from separate first-order PBE0 runs in our DFT code.", "CCSD(T)": "On restricted Hartree–Fock orbitals with a frozen core, in def2-TZVPP, plus MP2's change on going to def2-QZVPP. It isn't extrapolated to a complete basis. Transition metals' outer s and p shells, and the d shells of Ga to Br and In to I, are correlated in these valence bases with no counterpoise correction, which overbinds their saddles and complexes (by up to 26 kJ/mol, or 39%, in a few tests in MP2).", "thermal_terms": "Ideal gases at 1 bar, of rigid rotors with unscaled harmonic vibrations, each in one conformer. The entropy of modes under about 100 cm⁻¹ is damped by Grimme's formula. All the methods share these terms.", "rates": "Transition-state theory from the free reactants over each saddle, with Eckart's tunnelling. That is in series with their meeting, as hard spheres 5 Å across, and with the products' parting, by detailed balance with such a meeting (or for a single product, with its falling apart at kT/h). They're forward rates, in the limit of high pressure, with any complex in a steady state. An error of 10 kJ/mol changes one eightfold at 300 °C. The shared entropies' error can be tenfold too, and isn't in the spread."}, "known_errors": ["Against measurements on small molecules, ωB97M-V missed three of our five marks. Its reaction enthalpies are off by 7 kJ/mol on average (8%) in 27 cases with no transition metal, which passed, and by 20 (24%) in 14 with one, which missed. Its 16 rates of abstraction are off threefold on average, which passed. Its 12 other rates are off twentyfold, and their changes between like cases by 106%, which missed. The worst are its only two of transition metals: Ti(NMe2)4 with NH3 is ten million times too slow, for no known reason, and Fe(CO)4 with H2, which changes spin, 20,000 times too fast. Its 20 activation energies are off by 7 kJ/mol (42%), which missed. In that order CCSD(T), which lacks that Ti case, is off by 6%, 16%, elevenfold, eightfold and 21%. Four more cases have no calculated rate. Nearly all the rates are of silanes and germanes, and none is of Mo, W, Ru, Rh or Ir, nor of an exchange between centres, a silylation, an addition to an oxo or a transfer of O.", "In 47 random cases with a rate, most of them small, a separate search from other random starts gave one over ten times higher in 1 (2%), by 300,000 times, and over ten times lower in 2.", "DFT refines only the potential's lowest saddle for a stage, unless that fails. "], "molecules": {"TaBr5": {"spin": "singlet", "reacting_bonds": ["Ta–Br 2.46 Å, order 1.15"], "charges_e": ["Ta +0.48"], "dipole_D": 0.01, "symmetry_number": 6}, "H": {"spin": "doublet", "dipole_D": 0.0, "symmetry_number": 1}, "TaBr4": {"spin": "doublet", "charges_e": ["Ta +0.42"], "dipole_D": 0.01, "symmetry_number": 4}, "HBr": {"spin": "singlet", "reacting_bonds": ["H–Br 1.42 Å, order 0.99"], "dipole_D": 0.95, "symmetry_number": 1}}, "reaction_enthalpy_at_298_K_kJ_mol": {"ωB97M-V": -108.7, "PW6B95-D3(BJ)": -86.8, "PBE0-D3(BJ)": -85.4, "r²SCAN-D4": -79.7, "CCSD(T)": -91.4, "range": "29.0 kJ/mol, 32% of their mean size", "signs": "agree"}, "of_which_zero_point_kJ_mol": 13.2, "reaction_entropy_at_298_K_J_mol_K": 55.2, "ωB97M-V_reaction_free_energy_at_1_bar_kJ_mol": {"100 °C": -129.1, "200 °C": -134.0, "300 °C": -138.6, "400 °C": -142.8}, "paths": [{"whole_spin": "doublet", "tries": 264, "path": "The lowest found. A lower one may exist.", "stages": [{"saddle_between": "the reactants' complex and the products' complex, by descents in DFT", "imaginary_mode_cm-1": "829i", "enthalpy_over_the_free_reactants_at_298_K_kJ_mol": {"ωB97M-V": 12.7, "PW6B95-D3(BJ)": 0.9, "PBE0-D3(BJ)": -2.2, "r²SCAN-D4": -14.0, "range": "26.7 kJ/mol, of values near zero", "signs": "differ"}, "of_which_zero_point_kJ_mol": 3.2, "entropy_at_298_K_J_mol_K": -80.3, "parting": ["Ta–Br 2.48 Å, order 1.06"], "forming": ["H–Br 2.09 Å, order 0.18"], "charge_on_the_first_reactants_atoms_e": 0.0, "spin_on_them": 0.35, "structure_Å": "Ta 0.00 0.00 0.00; Br 2.05 0.95 -0.86; Br 0.97 -2.25 -0.09; Br -0.43 -0.26 2.37; Br -0.97 2.28 0.11; Br -1.74 -0.58 -1.55; H -2.56 2.05 -1.21"}]}], "rates": {"°C": [100, 200, 300, 400], "log10_rate_constant_cm3_per_molecule_and_s": {"ωB97M-V": [-12.2, -11.7, -11.4, -11.1], "PW6B95-D3(BJ)": [-10.6, -10.4, -10.3, -10.2], "PBE0-D3(BJ)": [-10.3, -10.2, -10.1, -10.0], "r²SCAN-D4": [-8.9, -9.1, -9.1, -9.2], "range": [3.3, 2.6, 2.3, 1.9]}, "ωB97M-V_log10_chance_per_collision": [-3.5, -3.1, -2.8, -2.6], "ωB97M-V_limited_at_300_°C_by": "a saddle", "ωB97M-V_tunnelling_factor_at_the_highest_saddle": [1.5, 1.3, 1.2, 1.1]}, "doubts": ["An open 5d shell has strong spin–orbit coupling, which is left out, and can move these energies by tens of kJ/mol."], "run_times": ["search over shapes, conformers and spins, with the learned potential OrbMol-v2, 3 runs (2 to 6 atoms): 14 to 25 s each on 4 vCPUs (AMD EPYC).", "ωB97X-D3(BJ) relaxations and vibrations, and single points in four functionals, in PySCF (6 atoms): 1,615 s on 8 vCPUs (AMD EPYC).", "ωB97X-D3(BJ) relaxations and vibrations, and single points in four functionals, in PySCF, 2 runs (1 to 2 atoms): 3 to 10 s each on 4 vCPUs (AMD EPYC).", "ωB97X-D3(BJ) relaxations and vibrations, and single points in four functionals, in PySCF (5 atoms): 1,594 s on 16 vCPUs (Intel Xeon).", "search for a reaction's path, with the learned potential OrbMol-v2, 2 runs (7 atoms): 95 to 326 s each on 16 vCPUs (AMD EPYC, Intel Xeon).", "ωB97X-D3(BJ) saddle search and vibrations, and single points in four functionals, in PySCF (7 atoms): 7,184 s on 8 vCPUs (AMD EPYC).", "CCSD(T) in a triple-zeta basis, and MP2 in that and a quadruple-zeta one, in PySCF, 2 runs (5 to 6 atoms): 2,667 to 5,633 s each on 32 vCPUs (AMD EPYC, Intel Xeon).", "CCSD(T) in a triple-zeta basis, and MP2 in that and a quadruple-zeta one, in PySCF, 2 runs (1 to 2 atoms): 2 to 6 s each on 4 vCPUs (AMD EPYC)."]}